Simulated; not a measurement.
{"series": "Grain boundaries in CoAl (CsCl type): symmetric tilt about [001]", "what_changes": "the tilt angle, which is 0° on (100)", "about": "These values are gathered from the members' own records, and the series may have further members that aren't given here. A pair of members is compared in the methods that have both. The methods disagree on it if two put it in opposite orders, each by more than any stated margin, and it's otherwise too close to tell if one is within that margin. Signs are counted likewise. A percentage is null where the mean size is within the margin. Agreement between methods doesn't show that they're right.", "quantities": [{"quantity": "the boundary's energy, in J/m²"}, {"quantity": "the work of separation, in J/m²"}, {"quantity": "the excess volume, in Å³/Å²", "methods_and_checks": ["DFT at 0 K in the DFT code, on the lowest form that a search with potentials found, but for any that was set aside. The boundary has the crystal's own composition. The parted faces keep the boundary's repeat, with no larger reconstruction, and may keep part of the boundary. A larger repeat or a further search may find a weaker cut. Our energies of conducting compounds' boundaries have no lab check, as we found no usable measurement."]}]}